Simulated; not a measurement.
{"film": "amorphous In–Zn oxide (In:Zn = 1:1)", "defect": "two H in an oxygen vacancy", "series": "Pairs of H in oxygen vacancies in amorphous In–Zn oxide (In:Zn = 1:1), from site to site", "method": "Plane-wave PAW DFT in our DFT code, at the one k-point (¼, ¼, ¼) and at the film's own fixed lattice. r²SCAN found the structures, with the middle of a smooth cutoff at 330 eV in the searches and then at 540 eV. HSE06, DD-PBE0 and HISS are single points at those structures, at 510 eV. DD-PBE0 has 1/ε∞ = 0.248 of exact exchange, by the film's calculated ε∞, and HISS is a double range-separated hybrid. An even number of electrons was relaxed without spin, and then tested for a lower magnetic state in r²SCAN, but in the hybrids only at saddles with a narrow gap. \"HSE06, relaxed\" is no single point, but has each structure converged again in HSE06. At each charge DFT relaxed starting structures about the site, and for a full shell that stayed there a learned potential proposed more. The lowest form at the site was taken, which needn't be the lowest in the cell. Where hops were searched, it then settled, step by step, into any lower minimum that it reaches with its electrons kept, either over less than 0.2 eV or, if that minimum is no hop away, by a way no higher than its lowest hop. Values are for the settled form unless they say otherwise. At charge 0 only forms with both H on metals were searched, and others may lie lower. At +2, which was searched less widely, the pair is H₂, or one H on metal with a hydroxyl near it. A hop moves an O or H by over 1.5 Å to another site, or changes what an H is bonded to. It keeps any trapped electrons at every minimum and saddle on its way, and in r²SCAN has a barrier back of at least 0.15 eV. Its barrier is r²SCAN's highest saddle over the start, with no zero-point energy or correction for images. Where it has several, those within 0.1 eV of that one were tested too, and some lower ones, as where its prefactor is large. Its rate adds the waiting time over any of them that lengthens the wait by a quarter or more in some method. An untested one may still be the slowest. A rate is along that one way, and counts no time in any minimum but the start. A hop's end may fall further. A single hop may be undone, so these aren't the activation energies of diffusion. Climbing-image nudged elastic bands (NEBs) ran towards the likeliest neighbouring minima. A saddle was sought at each hump, and any that converged was relaxed down both sides, until saddles, or NEBs with no hump, joined the two ends, or a few rounds had run. The lowest hops found are given, with each sort of end in turn. Rates are from harmonic transition-state theory with quantum modes and no thermal expansion, times Skodje and Truhlar's tunnelling factor for a parabolic barrier. A prefactor is one saddle's rate divided by exp(−barrier/kT), so it includes the zero-point energy, which the barrier leaves out. Every method's rate has r²SCAN's prefactor, in which any other mode within 15 cm⁻¹ of zero counts as 15. The modes are the whole cell's, at the lower cutoff. Structures and charges are r²SCAN's. In, Ga and Zn count as bonded to O within 2.65, 2.35 and 2.5 Å, and to H within 2.45, 2.2 and 2.25. A bond to O is broken or made if it passes that by 0.15 Å on both sides. Coordinates are in Å from the O, the vacant site, the H or the middle of two H.", "film's_making": "The film is modelled by 7 cubic, periodic and stoichiometric cells of 162 atoms, with no surface and no hydrogen of their own. A learned potential cooled each from a melt, at 10 K/ps from 1,900 to 700 K, at no pressure. 5 more of this film's cells were dropped for beginning to crystallise. r²SCAN relaxed the cells to zero pressure, though a cube keeps a shear stress of about 1 GPa, and aged them: it put a vacancy (neutral, and +2) or a proton at each O, or a hydride beside each metal atom, relaxed, undid that and relaxed again, and kept any form that was over 0.04 eV lower with no O–O or metal–metal bond. A wider search can still find lower ones. A sputtered or ALD film isn't made so, and its structure may differ.", "known_errors": "At 34 sites r²SCAN's search was repeated with twice the effort and another seed. Of their 50 lowest barriers, 37 stayed within 0.05 eV. The rest moved by a median of 24%, and three several-fold, mostly as the defect began in another form. At the full cutoff and with opposite finite differences, 12 hops' r²SCAN prefactors moved by 0.08 of a decade (root mean square; 20%), but the harmonic approximation itself wasn't tested. Converged again in cells eight times as large, in r²SCAN at the lower cutoff, 61 barriers moved by 0.10 eV (root mean square; 12% of their mean), and most where the defect rearranges the film widely. Nine more had saddles whose filled level lay over r²SCAN's conduction edge or within 0.3 eV of it, and at least four of those ionised. Even with their electrons kept at the defect, the nine fell by 25% on average (17% in HSE06 at those structures), and two by over 75%. At the same structures, 31 r²SCAN barriers differed in VASP by 0.05 eV (root mean square; 6%). Against the RPA at the same structures, 36 barriers of defects with H were on average 12% lower in r²SCAN, and 7 to 8% in HSE06 and DD-PBE0, while HISS's scattered by 12%. For 24 of bare vacancies, the root mean square difference was 5% in HSE06 and DD-PBE0, 10% in r²SCAN and 14% in HISS.", "lab_check": "We found no measured barrier or rate that is known to be this defect's, so these values are unchecked. Models of films' anneals and transistors' drift that were built on like calculations have missed their tests against measurements.", "cell": {"atoms": "In36 Zn36 O90", "side_Å": 12.76, "film's_density_g/cm³": 6.32}, "site": "cell 4, site 126 (In4), an O that was chosen at random, apart from its cell's others", "charges": [{"charge": "0", "start": {"vacant_O_site_in_the_perfect_film": {"its_metals_(and_how_many_O_each_has)": "In at 2.08 Å (6 O), In at 2.09 Å (6 O), In at 2.26 Å (6 O), In at 2.33 Å (6 O)", "Bader_charge_e": -1.3, "electron's_potential_energy_over_the_mean_at_O_eV": 0.43}, "hydrogen_is": "two H on metals", "hydrogen": [{"nearest_O_Å": 2.443, "its_metals": "In at 1.83 Å (4 O), In at 1.98 Å (5 O)", "other_H_Å": 2.465, "Bader_charge_e": -0.46}, {"nearest_O_Å": 2.541, "its_metals": "In at 1.90 Å (5 O), In at 2.04 Å (4 O), In at 2.27 Å (5 O)", "other_H_Å": 2.465, "Bader_charge_e": -0.51}]}, "search": "61 relaxations at neighbouring places, 12 NEBs and 18 saddles", "ionising": "It can give electrons to the conduction band, as it becomes one H on metal and a hydroxyl. In r²SCAN the lowest such way found has its top 0.78 eV over the start. That is only an upper bound, and has no rate, since the band lies well over its true edge at this k-point.", "hops": [{"hop": "H moves among the metals", "saddles_on_the_way": 1, "H_moves_Å": [2.07, 0.32], "film's_change": {"furthest_move": "O by 1.65 Å", "move_over_0.5_Å": "1 O, 2 Zn and 1 In", "bonds_broken": "2 In–O and 3 Zn–O", "bonds_made": "2 In–O and 2 Zn–O"}, "saddle": {"its_unstable_mode_moves_most": "O", "hydrogen": [{"nearest_O_Å": 2.572, "its_metals": "In at 1.78 Å (4 O), In at 2.07 Å (5 O)", "other_H_Å": 2.991, "Bader_charge_e": -0.41}, {"nearest_O_Å": 2.647, "its_metals": "In at 1.94 Å (4 O), In at 2.04 Å (5 O), In at 2.39 Å (5 O)", "other_H_Å": 2.991, "Bader_charge_e": -0.49}], "moving_O's_metals": "Zn at 1.92 Å (5 O), Zn at 1.94 Å (4 O), In at 2.05 Å (5 O)", "atoms_within_3.5_Å_of_the_moving_O_xyz": "O 0.00 0.00 0.00; Zn 0.12 -0.32 1.89; Zn -0.74 -1.73 -0.46; In 0.56 1.97 -0.17; O -1.44 -1.71 1.35; In -2.53 0.67 -0.50; O 0.82 1.71 1.93; H -1.74 0.55 -2.08; O 0.73 -0.36 -2.78; O -1.53 2.56 -0.28; O 0.88 -2.92 -0.54; In 2.47 -2.09 0.47; O 2.20 1.94 -1.52; O 3.27 -0.13 0.69; O -1.25 -2.31 -2.19; O -2.83 1.18 1.60", "imaginary_wavenumber_cm⁻¹": 125}, "end": {"hydrogen_is": "two H on metals", "hydrogen": [{"nearest_O_Å": 2.49, "its_metals": "In at 1.74 Å (4 O), Zn at 1.86 Å (4 O)", "other_H_Å": 3.641, "Bader_charge_e": -0.38}, {"nearest_O_Å": 2.626, "its_metals": "In at 1.91 Å (4 O), In at 2.10 Å (5 O), In at 2.34 Å (5 O)", "other_H_Å": 3.641, "Bader_charge_e": -0.49}]}, "end_over_the_start_eV": {"r²SCAN": -0.23, "HSE06": -0.11, "DD-PBE0": -0.12, "HISS": -0.08, "HSE06, relaxed": -0.11}, "barrier_eV": {"r²SCAN": 0.35, "HSE06": 0.46, "DD-PBE0": 0.45, "HISS": 0.49, "HSE06, relaxed": 0.46}, "barrier's_range_across_methods": {"eV": 0.14, "percent_of_their_mean": 32}, "zero-point_change_eV": -0.03, "rates": {"100 °C": {"prefactor_THz": 22.0, "log10_of_the_rate_per_second": {"r²SCAN": 8.7, "HSE06": 7.2, "DD-PBE0": 7.2, "HISS": 6.7, "HSE06, relaxed": 7.1}, "range_in_decades": 1.9, "H's_rate_over_D's": 1.2}, "250 °C": {"prefactor_THz": 21.0, "log10_of_the_rate_per_second": {"r²SCAN": 10.0, "HSE06": 8.9, "DD-PBE0": 8.9, "HISS": 8.6, "HSE06, relaxed": 8.9}, "range_in_decades": 1.4, "H's_rate_over_D's": 1.1}, "400 °C": {"prefactor_THz": 20.0, "log10_of_the_rate_per_second": {"r²SCAN": 10.7, "HSE06": 9.9, "DD-PBE0": 9.9, "HISS": 9.6, "HSE06, relaxed": 9.8}, "range_in_decades": 1.1, "H's_rate_over_D's": 1.1}}}, {"hop": "H moves among the metals", "saddles_on_the_way": 2, "at_the_highest": "a rearrangement on the way", "H_moves_Å": [2.54, 1.77], "film's_change": {"furthest_move": "O by 1.57 Å", "move_over_0.5_Å": "3 O, 1 In and 1 Zn", "bonds_broken": "2 In–O and 1 Zn–O", "bonds_made": "4 In–O and 1 Zn–O"}, "saddle": {"its_unstable_mode_moves_most": "H", "hydrogen": [{"nearest_O_Å": 2.423, "its_metals": "In at 1.86 Å (5 O), In at 2.19 Å (5 O)", "other_H_Å": 2.185, "Bader_charge_e": -0.48}, {"nearest_O_Å": 2.252, "its_metals": "In at 1.70 Å (4 O), In at 2.39 Å (5 O)", "other_H_Å": 2.185, "Bader_charge_e": -0.36}], "atoms_within_3.5_Å_of_the_moving_H_xyz": "H 0.00 0.00 0.00; In 1.27 0.34 1.08; H -1.15 -1.26 1.37; O -1.50 0.38 -1.63; Zn 0.31 0.10 -2.27; In -2.17 -0.98 -0.16; O 1.78 -1.07 -1.37; O 1.09 2.35 0.25; O -0.92 -2.62 -1.11; O 0.30 0.47 3.03; In -1.76 0.95 2.65; O 1.80 -1.56 2.35; In 1.28 -3.07 -0.68", "imaginary_wavenumber_cm⁻¹": 138}, "end": {"hydrogen_is": "two H on metals", "hydrogen": [{"nearest_O_Å": 2.465, "its_metals": "In at 1.88 Å (5 O), In at 2.05 Å (5 O), In at 2.16 Å (4 O)", "other_H_Å": 2.232, "Bader_charge_e": -0.5}, {"nearest_O_Å": 2.366, "its_metals": "In at 1.86 Å (4 O), In at 2.10 Å (5 O), In at 2.44 Å (5 O)", "other_H_Å": 2.232, "Bader_charge_e": -0.47}]}, "end_over_the_start_eV": {"r²SCAN": 0.36, "HSE06": 0.33, "DD-PBE0": 0.33, "HISS": 0.26, "HSE06, relaxed": 0.33}, "barrier_eV": {"r²SCAN": 0.69, "HSE06": 0.64, "DD-PBE0": 0.64, "HISS": 0.59, "HSE06, relaxed": 0.63}, "barrier's_range_across_methods": {"eV": 0.1, "percent_of_their_mean": 15}, "zero-point_change_eV": 0.0, "rates": {"100 °C": {"prefactor_THz": 17.0, "log10_of_the_rate_per_second": {"r²SCAN": 3.9, "HSE06": 4.5, "DD-PBE0": 4.6, "HISS": 5.2, "HSE06, relaxed": 4.7}, "range_in_decades": 1.3, "H's_rate_over_D's": 1.1}, "250 °C": {"prefactor_THz": 19.0, "log10_of_the_rate_per_second": {"r²SCAN": 6.6, "HSE06": 7.1, "DD-PBE0": 7.1, "HISS": 7.5, "HSE06, relaxed": 7.2}, "range_in_decades": 0.9, "H's_rate_over_D's": 1.1}, "400 °C": {"prefactor_THz": 20.0, "log10_of_the_rate_per_second": {"r²SCAN": 8.1, "HSE06": 8.5, "DD-PBE0": 8.5, "HISS": 8.8, "HSE06, relaxed": 8.5}, "range_in_decades": 0.7, "H's_rate_over_D's": 1.1}}}, {"hop": "H moves among the metals", "saddles_on_the_way": 2, "H_moves_Å": [2.19, 4.61], "film's_change": {"furthest_move": "O by 1.55 Å", "move_over_0.5_Å": "4 O, 1 In and 3 Zn", "bonds_broken": "2 In–O and 5 Zn–O", "bonds_made": "5 In–O and 2 Zn–O"}, "saddle": {"its_unstable_mode_moves_most": "H", "hydrogen": [{"nearest_O_Å": 2.689, "its_metals": "In at 1.81 Å (5 O)", "other_H_Å": 2.335, "Bader_charge_e": -0.47}, {"nearest_O_Å": 2.182, "its_metals": "In at 1.69 Å (4 O), In at 2.02 Å (5 O)", "other_H_Å": 2.335, "Bader_charge_e": -0.34}], "atoms_within_3.5_Å_of_the_moving_H_xyz": "H 0.00 0.00 0.00; In 1.14 -0.69 -1.03; In -1.80 0.09 0.91; O -0.15 -0.46 2.13; H -0.95 -1.99 -0.75; O 0.94 1.41 -1.75; O -1.38 2.00 0.34; O 1.61 -2.35 0.56; In -0.25 -2.43 1.67; O 1.43 2.04 1.66; Zn 1.78 2.46 -0.37; In -1.01 2.58 -1.58; Zn 1.28 0.44 2.95; O -3.31 -0.16 -0.63; O -2.43 -1.81 1.55; O 3.35 -0.61 -0.74", "imaginary_wavenumber_cm⁻¹": 249}, "end": {"hydrogen_is": "two H on metals", "hydrogen": [{"nearest_O_Å": 2.511, "its_metals": "In at 1.92 Å (5 O), In at 2.04 Å (5 O)", "other_H_Å": 4.699, "Bader_charge_e": -0.5}, {"nearest_O_Å": 2.533, "its_metals": "Zn at 1.66 Å (3 O), In at 1.86 Å (5 O)", "other_H_Å": 4.699, "Bader_charge_e": -0.46}]}, "end_over_the_start_eV": {"r²SCAN": -0.72, "HSE06": -0.69, "DD-PBE0": -0.69, "HISS": -0.82, "HSE06, relaxed": -0.69}, "barrier_eV": {"r²SCAN": 0.93, "HSE06": 0.93, "DD-PBE0": 0.93, "HISS": 0.89, "HSE06, relaxed": 0.94}, "barrier's_range_across_methods": {"eV": 0.05, "percent_of_their_mean": 5}, "zero-point_change_eV": 0.01, "rates": {"100 °C": {"prefactor_THz": 7.5, "log10_of_the_rate_per_second": {"r²SCAN": 0.4, "HSE06": 0.3, "DD-PBE0": 0.3, "HISS": 0.9, "HSE06, relaxed": 0.2}, "range_in_decades": 0.6, "H's_rate_over_D's": 1.2}, "250 °C": {"prefactor_THz": 9.2, "log10_of_the_rate_per_second": {"r²SCAN": 4.0, "HSE06": 4.0, "DD-PBE0": 4.0, "HISS": 4.4, "HSE06, relaxed": 3.9}, "range_in_decades": 0.5, "H's_rate_over_D's": 1.2}, "400 °C": {"prefactor_THz": 10.0, "log10_of_the_rate_per_second": {"r²SCAN": 6.1, "HSE06": 6.0, "DD-PBE0": 6.0, "HISS": 6.4, "HSE06, relaxed": 6.0}, "range_in_decades": 0.4, "H's_rate_over_D's": 1.2}}}]}], "note_on_the_runs": "A run of rough relaxations has up to four, with the time of all and the steps of the longest.", "run_times": ["rough r²SCAN relaxations of a search, in our DFT code, 16 runs (163 atoms): 275 to 699 s each on 8 vCPUs (AMD EPYC).", "rough r²SCAN bands, with their saddles and descents, in our DFT code, 12 runs (163 atoms): 182 to 2,601 s each on 8 vCPUs (AMD EPYC).", "r²SCAN saddle search and single point, in our DFT code, 4 runs (163 atoms): 287 to 465 s each on 8 vCPUs (AMD EPYC).", "single points in HSE06, DD-PBE0, HISS, with the search for lower states, in our DFT code, 6 runs (163 atoms): 36 to 55 s each on one H200.", "HSE06 saddle search and single point, in our DFT code, 3 runs (163 atoms): 32 to 42 s each on one H200.", "r²SCAN relaxation and single point, in our DFT code, 3 runs (163 atoms): 238 to 249 s each on 8 vCPUs (AMD EPYC).", "HSE06 relaxation and single point, in our DFT code, 3 runs (163 atoms): 21 to 29 s each on one H200.", "the whole cell's rough r²SCAN force constants, by finite differences, in our DFT code, 4 runs (163 atoms): 191 to 208 s each on one H200."]}